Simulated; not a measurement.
{"material": "Pm-3m Ca₃BiN(100) on Fm-3m PbSe(100)", "family": "junctions of semiconductors and insulators", "design": {"substrate": "PbSe", "film": "Ca3BiN", "fit": 1}, "method": "One abrupt interface between two stoichiometric slabs in vacuum, at 0 K, with the film strained to the substrate. Indices are on the axes of each space group's standard setting. Each crystal was relaxed beforehand in r²SCAN+rVV10 in VASP. The learned potential PET-MAD ranked its faces and endings, and with D3 chose the arrangement, and but for magnetic metals and some other magnets set the film's thinning and inner displacements and each slab's far face, which DFT holds as they are. r²SCAN+rVV10 in our DFT code (PAW, 480 eV, dipole correction) relaxed up to 6 Å on each side of the interface, and the same atoms of each slab alone, for up to three pairs of endings. The values are those of the pair with the highest work of separation less the cost of its two cuts, which is the potential's less what the bare slabs gain in DFT. A further search with PET-MAD and D3 then tried the pairs of endings for which the first had kept no abrupt placing, and kept the lowest abrupt one or, failing that, the lowest that reacts. Its best pair of endings was relaxed in the same way, with its next if that was within 0.5 J/m², unless the potential put them over 1.5 J/m² behind the first search's best. They're ranked against single points of the first search's leading pair on that build, whose relaxed bare substrate they use where they share it. In that ranking the cuts' costs are from the bare slabs' DFT energies, with the potential's allowance for one face of a slab having relaxed more than the other. Any lead of under 0.4 J/m² then counts as a tie. Band edges are those of the unstrained bulk crystals in HSE06, plus any spin–orbit shift, lined up by the atoms' potentials in each slab's middle, and followed to the interface along any field there. The spin–orbit shifts of PbSe and Ca₃BiN are HSE06's own, on that build. They're how far the whole zone's edges move, against the mean potential, when the coupling is turned on.", "check_against_measurements": {"summary": "The valence offsets were compared with published measurements on 103 pairs, whatever face was measured, and the conduction offsets on 40, many of them derived from measured gaps. They were 0.91 and 0.93 eV off (root mean square). Half of the valence offsets were within 0.38 eV, but 19 missed by over 1 eV, and the worst by 3.9 eV. Sorted afterwards, those with a face that is said to be made neutral by a partly filled plane, or with a warning of a field, did no better than predicting no change, and those with a gap of over 6 eV were about 1.2 eV off. The work and the dipole are unchecked. About a fifth of the library was added after this comparison: most of its magnets, ordered alloys and semimetals, every crystal of over 24 atoms, and those with Pr, Nd or a noble gas.", "properties": {"valence offset": {"bar": "missed, with a mean error in a change of 0.92 eV, against a bar of 0.35 and 1.76 for predicting no change", "least_change_taken_as_resolved": "0.95 eV"}, "conduction offset": {"bar": "missed, with a mean error in a change of 0.70 eV, against a bar of 0.35 and 1.42 for predicting no change", "least_change_taken_as_resolved": "0.95 eV"}}}, "known_limit": "Our DFT code often warns that a k-mesh, which is shifted off Γ, lacks the crystal's symmetry. For 107 bulk crystals with that warning, the HSE06 gaps were within 0.1 eV of VASP's. Its effect on the slabs is untested.", "warnings": ["Nothing tests how far the two crystals would react in time, or whether this interface could be grown. Other faces, endings or oxygen contents can give very different values."], "caution": "Some of these results are doubtful; see the notes after them.", "substrate": {"formula": "PbSe", "space_group": "Fm-3m", "lattice_lengths_A": [6.145, 6.145, 6.145], "face": "(100)", "cells_in_the_ending": 1, "outer_planes_before_relaxing": "PbSe, PbSe at 3.1 Å", "on_the_relaxed_bare_face": "each element's outermost atom lies at a depth of 0.0 Å for Se and 0.1 Å for Pb", "hse06_gap_eV": 0.15, "r2scan_rvv10_gap_without_spin_orbit_coupling_eV": 0.57, "spin_orbit_coupling_included": true, "bare_ionisation_energy_eV": 4.53, "bare_electron_affinity_eV": 4.37}, "film": {"formula": "Ca3BiN", "space_group": "Pm-3m", "lattice_lengths_A": [4.877, 4.877, 4.877], "face": "(100)", "cells_in_the_ending": 2, "outer_planes_before_relaxing": "Ca₂N, Ca₂Bi₂ at 2.4 Å", "on_the_relaxed_bare_face": "each element's outermost atom lies at a depth of 0.0 Å for Ca, 0.1 Å for N and 2.3 Å for Bi", "note": "The lattice lengths are the unstrained crystal's, and the bare levels the strained film's.", "hse06_gap_eV": 0.6, "r2scan_rvv10_gap_without_spin_orbit_coupling_eV": 0.7, "spin_orbit_coupling_included": true, "bare_ionisation_energy_eV": 2.05, "bare_electron_affinity_eV": 1.44}, "fit": "4 cells of Ca₃BiN(100) on 5 of PbSe(100), with [010] along [01-3], in 94.4 Å² and 180 atoms; the film is strained by −0.4% and −0.4% in the plane and +0.4% along its normal", "values": {"valence_offset_eV": null, "conduction_offset_eV": null, "work_of_separation_J_per_m2": 0.96, "shortest_distance_across_A": 2.25, "interface_dipole_eV": null, "alignment": null}, "standard_errors": {"valence_offset_eV": null, "conduction_offset_eV": null, "interface_dipole_eV": null}, "definitions": {"valence_offset_eV": "The film's valence edge less the substrate's.", "conduction_offset_eV": "The film's conduction edge less the substrate's.", "work_of_separation_J_per_m2": "The energy to part the interface into two relaxed slabs, with the film still strained.", "shortest_distance_across_A": "The shortest distance between an atom of the substrate and one of the film.", "interface_dipole_eV": "How far joining raises the film's levels against the substrate's, from where a common vacuum level puts them.", "standard_errors": "Rough allowances for tied endings, a field in a slab, charge in r²SCAN's bands or a semimetal's gap on the k-mesh. They aren't statistical, and leave out the method's own error."}, "search": ["the learned potential PET-MAD, with D3's dispersion, relaxed 32 placings of 2 pairs of endings in its first search and 32 more in its further one, and has a work of separation of 0.98 J/m² for the reported placing", "PbSe ends, before relaxing and in one cell of its face, in PbSe, PbSe at 3.1 Å", "Ca₃BiN(100) is made neutral by a partly filled outer plane, and ends, before relaxing and in 2 cells of its face, in Ca₂N, Ca₂Bi₂ at 2.4 Å"], "other_endings": null, "bonding": "shortest distance across 2.25 Å (N–Pb, the film's atom first); contacts within 1.17 times their covalent radii and 0.7 Å of both atoms' shortest: N–Pb 2.1 per nm² at 2.25–2.34 Å, Ca–Se 5.3 per nm² at 2.85–3.42 Å, Ca–Pb 1.1 per nm² at 3.31 Å", "structure": {"cell_A": [[4.345, 8.69, 0.0], [-8.69, 4.345, 0.0], [0.0, 0.0, 61.44]], "symbols": "Pb Se Pb Se Pb Se Pb Se Pb Se Pb Se Pb Se Pb Se Pb Se Pb Se Pb Se Pb Se Pb Se Pb Se Pb Se Pb Se Pb Se Pb Se Pb Se Pb Se Pb Se Pb Se Pb Se Pb Se Pb Se Pb Se Pb Se Pb Se Pb Se Pb Se Pb Se Pb Se Pb Se Pb Se Pb Se Pb Se Pb Se Pb Se Pb Se Pb Se Ca Ca N Ca Bi Ca Bi Ca Ca N Ca Ca N Ca Bi Ca Bi Ca Ca N Ca Ca N Ca Bi Ca Bi Ca Ca N Ca Ca N Ca Bi Ca Bi Ca Ca N Ca Ca N Ca Bi Ca Bi Ca Ca N Ca Ca N Ca Bi Ca Bi Ca Ca N Ca Ca N Ca Bi Ca Bi Ca Ca N Ca Ca N Ca Bi Ca Bi Ca Ca N Ca Ca N Ca Bi Ca Bi Ca Ca N Ca Ca N Ca Bi Ca Bi Ca Ca N", "substrate_atoms": 80, "positions_from_the_learned_potential_A": [[-2.18, 6.52, 6.59], [-4.35, 4.34, 6.57], [-4.35, 4.34, 9.47], [-2.18, 6.51, 9.47], [-2.17, 6.52, 12.67], [-4.35, 4.35, 12.67], [-4.35, 4.35, 15.75], [-2.17, 6.52, 15.75], [-2.17, 6.52, 18.82], [-4.35, 4.35, 18.82], [-4.35, 4.35, 21.89], [-2.17, 6.52, 21.89], [-2.19, 6.58, 24.86], [-4.36, 4.34, 25.09], [-4.3, 4.18, 27.86], [-2.2, 6.67, 27.81], [-2.18, 10.86, 6.59], [-4.35, 8.68, 6.57], [-4.35, 8.69, 9.47], [-2.18, 10.86, 9.47], [-2.17, 10.86, 12.67], [-4.35, 8.69, 12.67], [-4.35, 8.69, 15.75], [-2.17, 10.86, 15.75], [-2.17, 10.86, 18.82], [-4.35, 8.69, 18.82], [-4.35, 8.69, 21.89], [-2.17, 10.86, 21.89], [-2.23, 10.78, 25.11], [-4.36, 8.7, 24.94], [-4.28, 8.36, 28.57], [-2.16, 11.03, 28.22], [-6.52, 6.52, 6.59], [-4.35, 13.03, 6.57], [4.34, 8.69, 9.47], [-6.52, 6.51, 9.47], [-6.52, 6.52, 12.67], [0.0, 0.0, 12.67], [0.0, 0.0, 15.75], [-6.52, 6.52, 15.75], [-6.52, 6.52, 18.82], [0.0, 0.0, 18.82], [0.0, 0.0, 21.89], [-6.52, 6.52, 21.89], [-6.55, 6.64, 25.03], [-4.35, 13.03, 25.07], [-4.33, 12.93, 27.92], [-6.8, 6.63, 28.09], [2.17, 6.52, 6.59], [-0.0, 4.34, 6.57], [-0.0, 4.34, 9.47], [2.17, 6.51, 9.47], [2.17, 6.52, 12.67], [0.0, 4.35, 12.67], [0.0, 4.35, 15.75], [2.17, 6.52, 15.75], [2.17, 6.52, 18.82], [0.0, 4.35, 18.82], [0.0, 4.35, 21.89], [2.17, 6.52, 21.89], [2.17, 6.43, 25.05], [-0.01, 4.35, 24.84], [-0.14, 4.68, 28.17], [2.15, 6.6, 28.15], [-2.18, 2.17, 6.59], [-0.0, 8.68, 6.57], [-0.0, 8.69, 9.47], [-2.18, 2.17, 9.47], [-2.17, 2.17, 12.67], [0.0, 8.69, 12.67], [0.0, 8.69, 15.75], [-2.17, 2.17, 15.75], [-2.17, 2.17, 18.82], [0.0, 8.69, 18.82], [0.0, 8.69, 21.89], [-2.17, 2.17, 21.89], [-2.12, 2.21, 24.95], [0.02, 8.72, 25.2], [0.06, 8.71, 28.11], [-2.25, 2.21, 28.08], [0.97, 7.49, 54.81], [-4.36, 2.26, 54.87], [1.91, 9.37, 54.81], [2.05, 9.65, 52.51], [-1.37, 8.25, 52.63], [-0.32, 4.9, 52.36], [-3.48, 4.03, 52.32], [0.85, 7.25, 50.11], [-0.25, 10.48, 50.06], [1.92, 9.39, 50.0], [-1.34, 2.87, 49.95], [-2.42, 6.15, 50.02], [-0.24, 5.07, 50.05], [1.92, 9.4, 47.6], [-1.33, 8.31, 47.6], [-0.25, 5.06, 47.6], [-3.51, 3.97, 47.6], [0.84, 7.23, 45.15], [-0.25, 10.49, 45.15], [1.92, 9.4, 45.15], [-1.33, 2.88, 45.15], [-2.42, 6.14, 45.15], [-0.25, 5.06, 45.15], [1.92, 9.4, 42.7], [-1.33, 8.31, 42.7], [-0.25, 5.06, 42.7], [-3.51, 3.97, 42.7], [0.84, 7.23, 40.25], [-0.25, 10.49, 40.25], [1.92, 9.4, 40.25], [-1.33, 2.88, 40.25], [-2.42, 6.14, 40.25], [-0.25, 5.06, 40.25], [1.92, 9.4, 37.8], [-1.33, 8.31, 37.8], [-0.25, 5.06, 37.8], [-3.51, 3.97, 37.8], [0.82, 7.21, 35.45], [-0.25, 10.49, 35.36], [1.92, 9.41, 35.35], [-1.34, 2.9, 35.31], [-2.43, 6.14, 35.33], [-0.26, 5.04, 35.39], [1.83, 9.23, 33.05], [-1.28, 8.34, 33.04], [-0.16, 5.2, 32.94], [-3.57, 3.94, 32.73], [-1.2, 2.88, 30.68], [-2.22, 6.42, 30.63], [-0.28, 4.87, 30.51], [-3.38, 9.67, 54.81], [-0.02, 0.09, 54.87], [-2.44, 11.54, 54.81], [-2.3, 11.82, 52.51], [2.98, 6.08, 52.63], [-4.67, 7.08, 52.36], [0.87, 1.85, 52.32], [-3.5, 9.42, 50.11], [4.09, 8.31, 50.06], [-2.43, 11.56, 50.0], [-5.69, 5.04, 49.95], [1.93, 3.98, 50.02], [-4.59, 7.24, 50.05], [-2.42, 11.57, 47.6], [3.01, 6.14, 47.6], [-4.59, 7.23, 47.6], [0.84, 1.8, 47.6], [-3.51, 9.4, 45.15], [4.1, 8.31, 45.15], [-2.42, 11.57, 45.15], [-5.68, 5.06, 45.15], [1.92, 3.97, 45.15], [-4.59, 7.23, 45.15], [-2.42, 11.57, 42.7], [3.01, 6.14, 42.7], [-4.59, 7.23, 42.7], [0.84, 1.8, 42.7], [-3.51, 9.4, 40.25], [4.1, 8.31, 40.25], [-2.42, 11.57, 40.25], [-5.68, 5.06, 40.25], [1.92, 3.97, 40.25], [-4.59, 7.23, 40.25], [-2.42, 11.57, 37.8], [3.01, 6.14, 37.8], [-4.59, 7.23, 37.8], [0.84, 1.8, 37.8], [-3.5, 9.4, 35.45], [4.11, 8.33, 35.38], [-2.41, 11.58, 35.32], [-5.66, 5.07, 35.27], [1.92, 3.95, 35.37], [-4.59, 7.23, 35.4], [-2.49, 11.42, 32.97], [3.02, 6.21, 33.15], [-4.47, 7.53, 32.92], [0.83, 1.74, 32.9], [-5.73, 5.55, 30.49], [2.08, 4.72, 30.54], [-4.5, 7.4, 30.59]], "relaxed_positions_A": [[-2.18, 6.52, 6.59], [-4.35, 4.34, 6.57], [-4.35, 4.34, 9.47], [-2.18, 6.51, 9.47], [-2.17, 6.52, 12.67], [-4.35, 4.35, 12.67], [-4.35, 4.35, 15.75], [-2.17, 6.52, 15.75], [-2.17, 6.52, 18.82], [-4.35, 4.35, 18.82], [-4.35, 4.35, 21.89], [-2.17, 6.52, 21.89], [-2.17, 6.56, 24.86], [-4.35, 4.34, 25.03], [-4.3, 4.2, 27.81], [-2.2, 6.68, 27.8], [-2.18, 10.86, 6.59], [-4.35, 8.68, 6.57], [-4.35, 8.69, 9.47], [-2.18, 10.86, 9.47], [-2.17, 10.86, 12.67], [-4.35, 8.69, 12.67], [-4.35, 8.69, 15.75], [-2.17, 10.86, 15.75], [-2.17, 10.86, 18.82], [-4.35, 8.69, 18.82], [-4.35, 8.69, 21.89], [-2.17, 10.86, 21.89], [-2.22, 10.78, 25.1], [-4.35, 8.68, 24.93], [-4.29, 8.35, 28.59], [-2.13, 11.02, 28.19], [-6.52, 6.52, 6.59], [-4.35, 13.03, 6.57], [4.34, 8.69, 9.47], [-6.52, 6.51, 9.47], [-6.52, 6.52, 12.67], [0.0, 0.0, 12.67], [0.0, 0.0, 15.75], [-6.52, 6.52, 15.75], [-6.52, 6.52, 18.82], [0.0, 0.0, 18.82], [0.0, 0.0, 21.89], [-6.52, 6.52, 21.89], [-6.55, 6.62, 25.04], [-4.35, 13.03, 25.05], [-4.32, 12.93, 27.93], [-6.77, 6.63, 28.08], [2.17, 6.52, 6.59], [-0.0, 4.34, 6.57], [-0.0, 4.34, 9.47], [2.17, 6.51, 9.47], [2.17, 6.52, 12.67], [0.0, 4.35, 12.67], [0.0, 4.35, 15.75], [2.17, 6.52, 15.75], [2.17, 6.52, 18.82], [0.0, 4.35, 18.82], [0.0, 4.35, 21.89], [2.17, 6.52, 21.89], [2.19, 6.42, 25.08], [-0.0, 4.35, 24.84], [-0.15, 4.67, 28.19], [2.15, 6.6, 28.15], [-2.18, 2.17, 6.59], [-0.0, 8.68, 6.57], [-0.0, 8.69, 9.47], [-2.18, 2.17, 9.47], [-2.17, 2.17, 12.67], [0.0, 8.69, 12.67], [0.0, 8.69, 15.75], [-2.17, 2.17, 15.75], [-2.17, 2.17, 18.82], [0.0, 8.69, 18.82], [0.0, 8.69, 21.89], [-2.17, 2.17, 21.89], [-2.1, 2.2, 24.94], [0.03, 8.72, 25.11], [0.06, 8.71, 28.03], [-2.22, 2.21, 28.05], [0.97, 7.5, 54.82], [-4.36, 2.26, 54.89], [1.91, 9.37, 54.83], [2.05, 9.65, 52.52], [-1.37, 8.26, 52.64], [-0.32, 4.91, 52.38], [-3.48, 4.03, 52.33], [0.85, 7.26, 50.12], [-0.25, 10.49, 50.07], [1.92, 9.39, 50.01], [-1.34, 2.87, 49.96], [-2.42, 6.15, 50.03], [-0.24, 5.07, 50.07], [1.92, 9.4, 47.61], [-1.33, 8.32, 47.61], [-0.25, 5.06, 47.61], [-3.51, 3.97, 47.61], [0.84, 7.23, 45.16], [-0.25, 10.49, 45.16], [1.92, 9.4, 45.16], [-1.33, 2.89, 45.16], [-2.42, 6.15, 45.16], [-0.25, 5.06, 45.16], [1.92, 9.4, 42.71], [-1.33, 8.32, 42.71], [-0.25, 5.06, 42.71], [-3.51, 3.97, 42.71], [0.84, 7.23, 40.27], [-0.25, 10.49, 40.27], [1.92, 9.4, 40.27], [-1.33, 2.89, 40.27], [-2.42, 6.15, 40.27], [-0.25, 5.06, 40.27], [1.92, 9.4, 37.82], [-1.33, 8.32, 37.82], [-0.25, 5.06, 37.82], [-3.51, 3.97, 37.82], [0.83, 7.21, 35.46], [-0.25, 10.5, 35.38], [1.92, 9.41, 35.36], [-1.33, 2.9, 35.32], [-2.43, 6.15, 35.35], [-0.26, 5.04, 35.38], [1.83, 9.23, 33.07], [-1.28, 8.35, 33.05], [-0.17, 5.19, 32.97], [-3.56, 3.96, 32.78], [-1.26, 2.87, 30.71], [-2.21, 6.43, 30.63], [-0.31, 4.84, 30.51], [-3.38, 9.67, 54.82], [-0.02, 0.09, 54.89], [-2.44, 11.55, 54.83], [-2.3, 11.83, 52.52], [2.98, 6.09, 52.64], [-4.67, 7.08, 52.38], [0.87, 1.86, 52.33], [-3.49, 9.43, 50.12], [4.09, 8.31, 50.07], [-2.43, 11.57, 50.01], [-5.69, 5.04, 49.96], [1.93, 3.98, 50.03], [-4.59, 7.24, 50.07], [-2.42, 11.58, 47.61], [3.01, 6.15, 47.61], [-4.59, 7.23, 47.61], [0.84, 1.8, 47.61], [-3.51, 9.4, 45.16], [4.1, 8.32, 45.16], [-2.42, 11.58, 45.16], [-5.68, 5.06, 45.16], [1.92, 3.97, 45.16], [-4.59, 7.23, 45.16], [-2.42, 11.58, 42.71], [3.01, 6.15, 42.71], [-4.59, 7.23, 42.71], [0.84, 1.8, 42.71], [-3.51, 9.4, 40.27], [4.1, 8.32, 40.27], [-2.42, 11.58, 40.27], [-5.68, 5.06, 40.27], [1.92, 3.97, 40.27], [-4.59, 7.23, 40.27], [-2.42, 11.58, 37.82], [3.01, 6.15, 37.82], [-4.59, 7.23, 37.82], [0.84, 1.8, 37.82], [-3.5, 9.4, 35.45], [4.11, 8.32, 35.4], [-2.41, 11.58, 35.34], [-5.66, 5.08, 35.28], [1.93, 3.97, 35.38], [-4.59, 7.24, 35.39], [-2.48, 11.43, 33.0], [3.02, 6.21, 33.12], [-4.48, 7.51, 32.93], [0.83, 1.75, 32.89], [-5.72, 5.51, 30.5], [2.05, 4.64, 30.56], [-4.5, 7.36, 30.61]], "largest_force_eV_per_A": 0.035}, "notes_on_the_results": {"warnings": ["Spin–orbit coupling may close or invert PbSe's gap, so its edges may be out by a few tenths of an eV.", "Ca₃BiN's bare levels, and so the dipole, are those of its partly filled plane, and may be far from a real surface's. So may the line-up, where the crystals hardly bond.", "The comparison with measurements had no search of the whole zone, and took every spin–orbit shift from r²SCAN, so it doesn't test how the edges of PbSe and Ca₃BiN are found here."], "why_null": "Values of valence_offset_eV, conduction_offset_eV, interface_dipole_eV, alignment and other_endings that aren't known to be sound are left out."}, "run_times": ["structure search with the learned potential PET-MAD and D3 (180 atoms): 315 s on 16 vCPUs (AMD EPYC).", "r²SCAN+rVV10 potentials and edges of a bulk crystal in our DFT code, 2 runs (2 to 5 atoms): 4 to 5 s each on 16 vCPUs (AMD EPYC).", "HSE06 band edges of a bulk crystal in our DFT code, 2 runs (2 to 5 atoms): 6 to 7 s each on 16 vCPUs (AMD EPYC).", "r²SCAN+rVV10 relaxation of a slab in our DFT code, 3 runs (80 to 180 atoms): 41 to 1,447 s each on 16 vCPUs (AMD EPYC, Intel Xeon).", "r²SCAN+rVV10 single point of a slab in our DFT code, 3 runs (80 to 180 atoms): 24 to 411 s each on 16 vCPUs (AMD EPYC, Intel Xeon).", "structure search with the learned potential PET-MAD and D3 (180 atoms): 409 s on 16 vCPUs (Intel Xeon).", "r²SCAN+rVV10 single point of a slab in our DFT code, 2 runs (180 atoms): 269 to 820 s each on 16 vCPUs (AMD EPYC, Intel Xeon).", "r²SCAN+rVV10 single point of a slab in our DFT code, 3 runs (80 to 100 atoms): 34 to 60 s each on 8 vCPUs (AMD EPYC).", "potentials and band edges of a bulk crystal in our DFT code, in r²SCAN+rVV10, 2 runs (2 to 5 atoms): 3 to 10 s each on 16 vCPUs (AMD EPYC, Intel Xeon).", "r²SCAN+rVV10 relaxation of a slab in our DFT code (180 atoms): 429 s on 32 vCPUs (Intel Xeon).", "r²SCAN+rVV10 relaxation of a slab in our DFT code (100 atoms): 82 s on 16 vCPUs (AMD EPYC).", "energies of bare slabs, with their faces cut and relaxed, in the learned potential PET-MAD with D3 (100 atoms): 27 s on 4 vCPUs (Intel Xeon).", "HSE06 band edges of PbSe, at listed points and over the zone, in our DFT code (2 atoms): 9 s on 16 vCPUs (Intel Xeon).", "HSE06 band edges of PbSe over the zone, without and with spin–orbit coupling, each started from r²SCAN, in our DFT code (2 atoms): 41 s on 16 vCPUs (Intel Xeon).", "HSE06 band edges of Ca₃BiN, at listed points and over the zone, in our DFT code (5 atoms): 8 s on 16 vCPUs (AMD EPYC).", "HSE06 band edges of Ca₃BiN over the zone, without and with spin–orbit coupling, each started from r²SCAN, in our DFT code (5 atoms): 58 s on 16 vCPUs (Intel Xeon)."]}